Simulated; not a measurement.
{"formula": "As8Se9", "space_group": "R-3m", "property": "Bader charges", "method": {"name": "r²SCAN+rVV10, with Bader's analysis of the density", "program": "our DFT code", "known_error": "In our tests on over 100 crystals, our DFT code's and VASP's mean charges of an element differed by 0.01 e in the median, and by about 0.3 e at most, in perchlorates, where our DFT code's match a calculation with all the electrons."}, "notes": ["Sites are numbered by element in the order of the structure's list, and are given only where an element's atoms differ by 0.05 e or more.", "A Bader charge is not an oxidation state: in a salt it's usually smaller, and in an alloy it also counts how the atoms share the space.", "Our own script averages the atoms' charges, and gives any maximum of the density on a bond between two like atoms of a non-metal or metalloid to those atoms.", "Electrons between the atoms, as in an electride, count as an atom's unless the density has a maximum there."], "caution": "The crystal's structure or ground state is in some doubt; see the notes after the results.", "values": {"mean_charges_e": {"As": 0.46, "Se": -0.41}, "charges_of_unlike_sites_e": {"As1": 0.6, "As2": 0.03, "As3": 0.61, "As4": 0.61, "Se1": -0.5, "Se2": -0.36, "Se3": -0.5, "Se4": -0.36, "Se5": -0.37}, "mean_basin_volumes_Å3": {"As": 19.2, "Se": 26.4}}, "structure": {"cell": {"a": 3.765, "c": 95.658}, "sites": [["As", "6c", 0, 0, 0.1163], ["As", "6c", 0, 0, 0.1735], ["As", "6c", 0, 0, 0.3517], ["As", "6c", 0, 0, 0.4131], ["Se", "3a", 0, 0, 0], ["Se", "6c", 0, 0, 0.0646], ["Se", "6c", 0, 0, 0.2352], ["Se", "6c", 0, 0, 0.2998], ["Se", "6c", 0, 0, 0.465]], "relaxed_in": "r²SCAN+rVV10", "starting_structure": "a guess, made by putting other elements into another crystal's structure, and relaxing or resizing it with learned potentials"}, "ground_state": {"method": "r²SCAN+rVV10", "program": "our DFT code", "energy_above_hull_meV_per_atom": 36, "magnetic_order": "none"}, "notes_on_the_results": {"notes": ["The remaining notes are on the crystal's structure and ground state.", "Another structure of this formula, one built by analogy with a form of As₈S₉, in space group P2/c, made of separate As₄Se₄ and As₄Se₅ groups, lies 14 meV per atom below the crystal.", "The ground state's bands, in r²SCAN+rVV10, touch or overlap only slightly, and that functional can close a real gap."]}, "run_times": {"this_property": ["Our DFT code, r²SCAN+rVV10 single point with Bader charges (17 atoms, 100 k-points): 45 s on 4 vCPUs (AMD EPYC)."]}}